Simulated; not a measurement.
{"material": "P-4m2 AlInP₂(100) [zincblende (110)] on Pa-3 RuSe₂(100)", "family": "junctions of semiconductors and insulators", "design": {"substrate": "RuSe2", "film": "AlInP2", "fit": 1}, "method": "One abrupt interface between two stoichiometric slabs in vacuum, at 0 K, with the film strained to the substrate. Indices are on the axes of each space group's standard setting. Each crystal was relaxed beforehand in r²SCAN+rVV10 in VASP. The learned potential PET-MAD ranked its faces and endings, and with D3 chose the arrangement, and but for magnetic metals and some other magnets set the film's thinning and inner displacements and each slab's far face, which DFT holds as they are. r²SCAN+rVV10 in our DFT code (PAW, 480 eV, dipole correction) relaxed up to 6 Å on each side of the interface, and the same atoms of each slab alone, for up to three pairs of endings. The values are those of the pair with the highest work of separation less the cost of its two cuts, which is the potential's less what the bare slabs gain in DFT. Band edges are those of the unstrained bulk crystals in HSE06, plus any spin–orbit shift from r²SCAN in VASP, lined up by the atoms' potentials in each slab's middle, and followed to the interface along any field there.", "check_against_measurements": {"summary": "The valence offsets were compared with published measurements on 103 pairs, whatever face was measured, and the conduction offsets on 40, many of them derived from measured gaps. They were 0.91 and 0.93 eV off (root mean square). Half of the valence offsets were within 0.38 eV, but 19 missed by over 1 eV, and the worst by 3.9 eV. Sorted afterwards, those with a face that is said to be made neutral by a partly filled plane, or with a warning of a field, did no better than predicting no change, and those with a gap of over 6 eV were about 1.2 eV off. The work and the dipole are unchecked. About a fifth of the library was added after this comparison: most of its magnets, ordered alloys and semimetals, every crystal of over 24 atoms, and those with Pr, Nd or a noble gas.", "properties": {"valence offset": {"bar": "missed, with a mean error in a change of 0.92 eV, against a bar of 0.35 and 1.76 for predicting no change", "least_change_taken_as_resolved": "0.95 eV"}, "conduction offset": {"bar": "missed, with a mean error in a change of 0.70 eV, against a bar of 0.35 and 1.42 for predicting no change", "least_change_taken_as_resolved": "0.95 eV"}}}, "warnings": ["Under this face, AlInP₂'s ordered cell has planes with unlike shares of In and Al, where a random alloy's are alike. So its bare levels and the values belong to this ordering and ending, and needn't be the alloy's.", "AlInP₂ is a small ordered cell, which stands for a crystal whose mixed atoms are usually disordered. Its gap and band edges may differ from a random one's by a few tenths of an eV.", "Nothing tests how far the two crystals would react in time, or whether this interface could be grown. Other faces, endings or oxygen contents can give very different values."], "substrate": {"formula": "RuSe2", "space_group": "Pa-3", "lattice_lengths_A": [5.957, 5.957, 5.957], "face": "(100)", "cells_in_the_ending": 1, "outer_planes_before_relaxing": "Se₂, Ru₂ at 0.7 Å, Se₂ at 1.4 Å, Se₂ at 3.0 Å", "on_the_relaxed_bare_face": "each element's outermost atom lies at a depth of 0.0 Å for Se and 0.8 Å for Ru", "hse06_gap_eV": 1.23, "r2scan_rvv10_gap_without_spin_orbit_coupling_eV": 0.47, "spin_orbit_coupling_included": true, "bare_ionisation_energy_eV": 5.94, "bare_electron_affinity_eV": 4.71}, "film": {"formula": "AlInP2", "space_group": "P-4m2", "lattice_lengths_A": [4.0, 4.0, 5.688], "face": "(100)", "cells_in_the_ending": 1, "outer_planes_before_relaxing": "AlP, InP at 2.0 Å", "on_the_relaxed_bare_face": "each element's outermost atom lies at a depth of 0.0 Å for P, 0.7 Å for Al and 2.1 Å for In", "note": "The lattice lengths are the unstrained crystal's, and the bare levels the strained film's.", "hse06_gap_eV": 2.19, "r2scan_rvv10_gap_without_spin_orbit_coupling_eV": 1.84, "spin_orbit_coupling_included": true, "bare_ionisation_energy_eV": 6.02, "bare_electron_affinity_eV": 3.83}, "fit": "3 cells of AlInP₂(100) on 2 of RuSe₂(100), with [001] along [010], in 71.0 Å² and 156 atoms; the film is strained by +4.7% and −0.7% in the plane and −1.6% along its normal", "values": {"valence_offset_eV": 0.18, "conduction_offset_eV": 1.14, "work_of_separation_J_per_m2": 1.26, "shortest_distance_across_A": 2.42, "interface_dipole_eV": 0.26, "alignment": "staggered (type II), with the lower conduction edge in RuSe₂ and the higher valence edge in AlInP₂"}, "standard_errors": {}, "definitions": {"valence_offset_eV": "The film's valence edge less the substrate's.", "conduction_offset_eV": "The film's conduction edge less the substrate's.", "work_of_separation_J_per_m2": "The energy to part the interface into two relaxed slabs, with the film still strained.", "shortest_distance_across_A": "The shortest distance between an atom of the substrate and one of the film.", "interface_dipole_eV": "How far joining raises the film's levels against the substrate's, from where a common vacuum level puts them."}, "search": ["the learned potential PET-MAD, with D3's dispersion, relaxed 32 placings of 2 pairs of endings, and has a work of separation of 1.27 J/m² for this one", "RuSe₂ ends, before relaxing and in one cell of its face, in Se₂, Ru₂ at 0.7 Å, Se₂ at 1.4 Å, Se₂ at 3.0 Å", "AlInP₂ ends, before relaxing and in one cell of its face, in AlP, InP at 2.0 Å", "AlInP₂'s indices are on its ordered cell's axes, and its (100) is the (110) face of its parent zincblende"], "other_endings": ["in the same DFT with AlInP₂ ending in InP, AlP at 2.0 Å, which ranks 0.22 J/m² behind: valence offset +0.12 eV, conduction offset +1.08 eV, dipole +0.07 eV and work of separation 1.04 J/m², with a bare ionisation energy of 5.88 eV for AlInP₂ and P–Se nearest across (its joined cell's furthest atom, of In, moved 0.31 Å; less sure, for next to no gap in the joined cell)"], "bonding": "shortest distance across 2.42 Å (Al–Se, the film's atom first); contacts within 1.17 times their covalent radii and 0.7 Å of both atoms' shortest: Al–Se 2.8 per nm² at 2.42–2.57 Å, P–Ru 4.2 per nm² at 2.43–2.63 Å, Al–Ru 2.8 per nm² at 2.46–3.09 Å, P–Se 1.4 per nm² at 2.53 Å", "structure": {"cell_A": [[5.957, 0.0, 0.0], [0.0, 11.914, 0.0], [0.0, 0.0, 56.0]], "symbols": "Se Se Ru Ru Se Se Se Se Ru Ru Se Se Se Se Ru Ru Se Se Se Se Ru Ru Se Se Se Se Ru Ru Se Se Se Se Ru Ru Se Se Se Se Ru Ru Se Se Se Se Ru Ru Se Se Se Se Ru Ru Se Se Se Se Ru Ru Se Se Se Se Ru Ru Se Se Se Se Ru Ru Se Se Se Se Ru Ru Se Se Se Se Ru Ru Se Se Se Se Ru Ru Se Se Se Se Ru Ru Se Se In P Al P In P Al P In P Al P In P Al P In P Al P In P Al P In P Al P In P Al P In P Al P In P Al P In P Al P In P Al P In P Al P In P Al P In P Al P", "substrate_atoms": 96, "positions_from_the_learned_potential_A": [[3.71, 3.69, 7.18], [5.23, 0.7, 7.18], [5.89, 2.89, 8.0], [3.05, 11.82, 8.01], [2.26, 2.22, 8.51], [0.72, 5.19, 8.52], [3.7, 5.23, 10.15], [5.24, 2.26, 10.15], [0.0, 0.01, 10.85], [2.98, 2.98, 10.84], [2.25, 0.73, 11.56], [0.73, 3.71, 11.56], [3.69, 3.69, 13.12], [5.24, 0.71, 13.12], [0.0, 2.98, 13.83], [2.98, 0.0, 13.83], [2.26, 2.26, 14.54], [0.71, 5.24, 14.54], [3.69, 5.24, 16.09], [5.24, 2.26, 16.09], [0.0, 0.0, 16.81], [2.98, 2.98, 16.81], [2.26, 0.71, 17.52], [0.71, 3.69, 17.52], [3.69, 3.69, 19.07], [5.24, 0.71, 19.07], [0.0, 2.98, 19.79], [2.98, 0.0, 19.79], [2.26, 2.26, 20.5], [0.71, 5.24, 20.5], [3.69, 5.24, 22.05], [5.24, 2.26, 22.05], [0.0, 0.0, 22.76], [2.98, 2.98, 22.76], [2.26, 0.71, 23.48], [0.71, 3.69, 23.48], [3.69, 3.69, 25.04], [5.23, 0.71, 25.05], [0.01, 2.98, 25.75], [2.96, 0.01, 25.78], [2.27, 2.28, 26.51], [0.73, 5.24, 26.4], [3.7, 5.26, 28.02], [5.21, 2.27, 28.06], [5.86, 0.0, 28.76], [2.99, 3.04, 28.77], [2.15, 0.79, 29.48], [0.76, 3.73, 29.42], [3.71, 9.64, 7.18], [5.23, 6.66, 7.18], [5.89, 8.84, 8.0], [3.05, 5.87, 8.01], [2.26, 8.17, 8.51], [0.72, 11.15, 8.52], [3.7, 11.19, 10.15], [5.24, 8.21, 10.15], [0.0, 5.96, 10.85], [2.98, 8.94, 10.84], [2.25, 6.69, 11.56], [0.73, 9.67, 11.56], [3.69, 9.65, 13.12], [5.24, 6.67, 13.12], [0.0, 8.94, 13.83], [2.98, 5.96, 13.83], [2.26, 8.22, 14.54], [0.71, 11.2, 14.54], [3.69, 11.2, 16.09], [5.24, 8.22, 16.09], [0.0, 5.96, 16.81], [2.98, 8.94, 16.81], [2.26, 6.67, 17.52], [0.71, 9.65, 17.52], [3.69, 9.65, 19.07], [5.24, 6.67, 19.07], [0.0, 8.94, 19.79], [2.98, 5.96, 19.79], [2.26, 8.22, 20.5], [0.71, 11.2, 20.5], [3.69, 11.2, 22.05], [5.24, 8.22, 22.05], [0.0, 5.96, 22.76], [2.98, 8.94, 22.76], [2.26, 6.67, 23.48], [0.71, 9.65, 23.48], [3.69, 9.66, 25.05], [5.25, 6.68, 25.02], [0.01, 8.94, 25.76], [2.98, 5.96, 25.72], [2.28, 8.24, 26.47], [0.69, 11.22, 26.48], [3.63, 11.19, 28.1], [5.27, 8.18, 28.05], [0.04, 5.95, 28.64], [3.03, 8.86, 28.76], [2.2, 6.65, 29.38], [0.82, 9.68, 29.38], [2.12, 0.31, 48.23], [0.77, 2.3, 48.82], [5.5, 2.3, 46.79], [4.15, 0.31, 46.75], [2.53, 0.31, 44.73], [0.9, 2.3, 44.77], [5.52, 2.3, 42.8], [4.17, 0.31, 42.8], [2.54, 0.32, 40.83], [0.93, 2.31, 40.83], [5.52, 2.3, 38.86], [4.17, 0.31, 38.86], [2.54, 0.32, 36.89], [0.93, 2.31, 36.89], [5.49, 2.28, 34.98], [4.14, 0.32, 34.86], [2.71, 0.34, 32.63], [1.06, 2.28, 33.17], [5.58, 2.58, 31.39], [4.89, 0.37, 30.99], [2.12, 4.28, 48.23], [0.77, 6.27, 48.82], [5.5, 6.27, 46.79], [4.15, 4.28, 46.75], [2.53, 4.28, 44.73], [0.9, 6.27, 44.77], [5.52, 6.27, 42.8], [4.17, 4.28, 42.8], [2.54, 4.29, 40.83], [0.93, 6.28, 40.83], [5.52, 6.27, 38.86], [4.17, 4.28, 38.86], [2.54, 4.29, 36.89], [0.93, 6.28, 36.89], [5.51, 6.28, 34.93], [4.17, 4.3, 34.92], [2.44, 4.36, 33.01], [0.74, 6.26, 32.88], [5.11, 6.23, 30.94], [3.84, 4.06, 30.97], [2.12, 8.25, 48.23], [0.77, 10.24, 48.82], [5.5, 10.24, 46.79], [4.15, 8.25, 46.75], [2.53, 8.26, 44.73], [0.9, 10.24, 44.77], [5.52, 10.24, 42.8], [4.17, 8.25, 42.8], [2.54, 8.26, 40.83], [0.93, 10.25, 40.83], [5.52, 10.24, 38.86], [4.17, 8.25, 38.86], [2.54, 8.26, 36.89], [0.93, 10.25, 36.89], [5.5, 10.28, 34.97], [4.17, 8.26, 34.91], [2.46, 8.16, 32.96], [1.12, 10.27, 33.19], [5.59, 10.12, 31.45], [3.98, 8.47, 30.99]], "relaxed_positions_A": [[3.71, 3.69, 7.18], [5.23, 0.7, 7.18], [5.89, 2.89, 8.0], [3.05, 11.82, 8.01], [2.26, 2.22, 8.51], [0.72, 5.19, 8.52], [3.7, 5.23, 10.15], [5.24, 2.26, 10.15], [0.0, 0.01, 10.85], [2.98, 2.98, 10.84], [2.25, 0.73, 11.56], [0.73, 3.71, 11.56], [3.69, 3.69, 13.12], [5.24, 0.71, 13.12], [0.0, 2.98, 13.83], [2.98, 0.0, 13.83], [2.26, 2.26, 14.54], [0.71, 5.24, 14.54], [3.69, 5.24, 16.09], [5.24, 2.26, 16.09], [0.0, 0.0, 16.81], [2.98, 2.98, 16.81], [2.26, 0.71, 17.52], [0.71, 3.69, 17.52], [3.69, 3.69, 19.07], [5.24, 0.71, 19.07], [0.0, 2.98, 19.79], [2.98, 0.0, 19.79], [2.26, 2.26, 20.5], [0.71, 5.24, 20.5], [3.69, 5.24, 22.05], [5.24, 2.26, 22.05], [0.0, 0.0, 22.76], [2.98, 2.98, 22.76], [2.26, 0.71, 23.48], [0.71, 3.69, 23.48], [3.71, 3.69, 25.02], [5.25, 0.71, 25.04], [0.01, 2.97, 25.73], [3.0, -0.01, 25.77], [2.29, 2.27, 26.47], [0.75, 5.23, 26.38], [3.7, 5.28, 27.98], [5.25, 2.28, 28.03], [5.93, -0.03, 28.82], [2.99, 3.04, 28.77], [2.36, 0.85, 29.46], [0.75, 3.74, 29.42], [3.71, 9.64, 7.18], [5.23, 6.66, 7.18], [5.89, 8.84, 8.0], [3.05, 5.87, 8.01], [2.26, 8.17, 8.51], [0.72, 11.15, 8.52], [3.7, 11.19, 10.15], [5.24, 8.21, 10.15], [0.0, 5.96, 10.85], [2.98, 8.94, 10.84], [2.25, 6.69, 11.56], [0.73, 9.67, 11.56], [3.69, 9.65, 13.12], [5.24, 6.67, 13.12], [0.0, 8.94, 13.83], [2.98, 5.96, 13.83], [2.26, 8.22, 14.54], [0.71, 11.2, 14.54], [3.69, 11.2, 16.09], [5.24, 8.22, 16.09], [0.0, 5.96, 16.81], [2.98, 8.94, 16.81], [2.26, 6.67, 17.52], [0.71, 9.65, 17.52], [3.69, 9.65, 19.07], [5.24, 6.67, 19.07], [0.0, 8.94, 19.79], [2.98, 5.96, 19.79], [2.26, 8.22, 20.5], [0.71, 11.2, 20.5], [3.69, 11.2, 22.05], [5.24, 8.22, 22.05], [0.0, 5.96, 22.76], [2.98, 8.94, 22.76], [2.26, 6.67, 23.48], [0.71, 9.65, 23.48], [3.7, 9.64, 25.03], [5.26, 6.67, 25.01], [0.02, 8.93, 25.76], [3.0, 5.95, 25.7], [2.29, 8.22, 26.44], [0.73, 11.2, 26.5], [3.73, 11.14, 27.99], [5.27, 8.16, 28.01], [0.04, 5.95, 28.64], [3.04, 8.86, 28.74], [2.19, 6.64, 29.39], [0.83, 9.65, 29.41], [1.96, 0.31, 48.27], [0.61, 2.3, 48.86], [5.34, 2.3, 46.83], [3.99, 0.31, 46.8], [2.37, 0.32, 44.77], [0.75, 2.3, 44.82], [5.37, 2.3, 42.84], [4.01, 0.31, 42.84], [2.38, 0.32, 40.87], [0.77, 2.31, 40.87], [5.37, 2.3, 38.9], [4.01, 0.31, 38.9], [2.38, 0.32, 36.94], [0.77, 2.31, 36.94], [5.35, 2.32, 35.0], [4.04, 0.32, 34.98], [2.52, 0.33, 32.97], [0.84, 2.26, 33.1], [5.38, 2.54, 31.27], [4.38, 0.39, 30.91], [1.96, 4.28, 48.27], [0.61, 6.27, 48.86], [5.34, 6.27, 46.83], [3.99, 4.28, 46.8], [2.37, 4.29, 44.77], [0.75, 6.27, 44.82], [5.37, 6.27, 42.84], [4.01, 4.28, 42.84], [2.38, 4.29, 40.87], [0.77, 6.28, 40.87], [5.37, 6.27, 38.9], [4.01, 4.28, 38.9], [2.38, 4.29, 36.94], [0.77, 6.28, 36.94], [5.35, 6.28, 34.95], [3.98, 4.3, 34.92], [2.28, 4.34, 32.97], [0.61, 6.28, 32.91], [5.07, 6.26, 30.9], [3.74, 4.12, 30.95], [1.96, 8.26, 48.27], [0.61, 10.24, 48.86], [5.34, 10.24, 46.83], [3.99, 8.26, 46.8], [2.37, 8.26, 44.77], [0.75, 10.24, 44.82], [5.37, 10.24, 42.84], [4.01, 8.25, 42.84], [2.38, 8.26, 40.87], [0.77, 10.25, 40.87], [5.37, 10.24, 38.9], [4.01, 8.25, 38.9], [2.38, 8.26, 36.94], [0.77, 10.25, 36.94], [5.36, 10.23, 35.0], [3.97, 8.25, 34.92], [2.31, 8.2, 32.93], [0.88, 10.3, 33.14], [5.4, 10.15, 31.32], [3.88, 8.45, 30.98]], "largest_force_eV_per_A": 0.053}, "run_times": ["structure search with the learned potential PET-MAD and D3 (156 atoms): 281 s on 16 vCPUs (AMD EPYC).", "r²SCAN+rVV10 potentials and edges of a bulk crystal in our DFT code, 2 runs (4 to 12 atoms): 5 to 6 s each on 16 vCPUs (AMD EPYC).", "HSE06 band edges of a bulk crystal in our DFT code, 2 runs (4 to 12 atoms): 7 to 13 s each on 16 vCPUs (AMD EPYC).", "r²SCAN+rVV10 relaxation of a slab in our DFT code, 5 runs (60 to 156 atoms): 42 to 1,642 s each on 16 vCPUs (AMD EPYC, Intel Xeon).", "r²SCAN+rVV10 single point of a slab in our DFT code, 5 runs (60 to 156 atoms): 24 to 661 s each on 16 vCPUs (Intel Xeon)."]}